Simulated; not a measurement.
{"material": "P6₃/mmc Cd(10-11) on Pbam PbZrO₃(001)", "family": "metals on semiconductors and insulators", "design": {"substrate": "PbZrO3", "film": "Cd", "fit": 1}, "method": "One abrupt interface between two stoichiometric slabs in vacuum, at 0 K, with the film strained to the substrate. Indices are on the axes of each space group's standard setting. Each crystal was relaxed beforehand in r²SCAN+rVV10 in VASP. The learned potential PET-MAD ranked its faces and endings, and with D3 chose the arrangement, and but for magnetic metals and some other magnets set the film's thinning and inner displacements and each slab's far face, which DFT holds as they are. r²SCAN+rVV10 in our DFT code (PAW, 480 eV, dipole correction) relaxed up to 6 Å on each side of the interface, and the same atoms of each slab alone, for up to three pairs of endings. The values are those of the pair with the highest work of separation less the cost of its two cuts, which is the potential's less what the bare slabs gain in DFT. Band edges are those of the unstrained bulk crystals in HSE06, plus any spin–orbit shift from r²SCAN in VASP, lined up by the atoms' potentials in each slab's middle, and followed to the interface along any field there.", "check_against_measurements": {"summary": "The barriers were compared with published measurements on 249 pairs, whatever face was measured and with a pair's two barriers related by its measured gap, and were 0.45 eV off for electrons and 0.53 for holes (root mean square), with the largest misses on wide gaps. Their differences between two substrates under one metal beat predicting none, though for electrons only narrowly without the gaps of over 5 eV, but those between two metals on one substrate didn't: they were 0.44 eV off against 0.38, though 70% of those measured at 0.2 eV or more had the right sign. The works were compared with those of 62 pairs, mostly from liquid drops on ceramics or glass and then raised by 28% (the median by which the solid metals' calculated surface energies exceed their liquids' measured surface tensions), and were 0.76 J/m² too high on average, most of all on nitrides, SiC and diamond, and their differences were worse than predicting none (1.04 against 0.54 J/m²). The dipole is unchecked. Where two metals' barriers were calculated to differ by 0.65 eV or more, the measured difference was typically a third of that, so a ranking of metals is the calculation's, and may not hold in real contacts. The 25 electron barriers that were calculated at 0.6 eV or less, with 1.5 eV or more for holes, were 0.5 eV too low on average. About a fifth of the library was added after this comparison: most of its magnets, ordered alloys and semimetals, every crystal of over 24 atoms, and those with Pr, Nd or a noble gas. Eleven electron barriers with those metals, seven of them Cr's, were then 0.77 eV off, or 0.43 without Cr on BN, which was 2.2 eV too low. Three more were stopped unfinished.", "properties": {"electron barrier": {"bar": "missed, with an error in a change of substrate of 0.63 eV, against a bar of 0.40 and 1.31 for predicting no change", "least_change_taken_as_resolved": "0.65 eV"}, "hole barrier": {"bar": "missed, with an error in a change of substrate of 0.80 eV, against a bar of 0.40 and 1.71 for predicting no change", "least_change_taken_as_resolved": "0.8 eV"}}, "failed": {"a barrier's change between two metals on one substrate": "an error of 0.44 eV, against a bar of 0.40 and 0.38 for predicting no change", "work of separation": "an error in a change of 1.04 J/m², against a bar of 0.45 and 0.54 for predicting no change"}}, "known_limit": "Against measurements of liquid metals on crystals with a gap, this method's works of separation did worse than predicting no change. They are those of ideal, clean faces, and can be many times the measured ones, above all on diamond, SiC and nitrides.", "warnings": ["Only those faces of PbZrO₃ that have small cells were tried, so it may have one of lower energy.", "Nothing tests how far the two crystals would react in time, or whether this interface could be grown. Other faces, endings or oxygen contents can give very different values."], "substrate": {"formula": "PbZrO3", "space_group": "Pbam", "lattice_lengths_A": [5.88, 11.804, 8.193], "face": "(001)", "cells_in_the_ending": 1, "outer_planes_before_relaxing": "O₄, Zr₄O₄ at 0.5 Å, Pb₄O₄ at 2.4 Å", "on_the_relaxed_bare_face": "each element's outermost atom lies at a depth of 0.0 Å for O, 0.4 Å for Zr and 2.2 Å for Pb", "hse06_gap_eV": 3.53, "r2scan_rvv10_gap_without_spin_orbit_coupling_eV": 3.12, "spin_orbit_coupling_included": true, "bare_ionisation_energy_eV": 5.81, "bare_electron_affinity_eV": 2.28}, "film": {"formula": "Cd", "space_group": "P6_3/mmc", "lattice_lengths_A": [2.981, 2.981, 5.549], "face": "(10-11)", "cells_in_the_ending": 1, "outer_planes_before_relaxing": "Cd, Cd at 0.4 Å, Cd at 2.3 Å, Cd at 2.7 Å", "note": "The lattice lengths are the unstrained crystal's, and the bare levels the strained film's.", "bare_work_function_eV": 4.24}, "fit": "4 cells of Cd(10-11) on 1 of PbZrO₃(001), with [1-210] along [100], in 69.4 Å² and 160 atoms; the film is strained by −1.4% and −3.6% in the plane and +3.5% along its normal", "values": {"electron_barrier_eV": 0.97, "hole_barrier_eV": 2.57, "work_of_separation_J_per_m2": 0.69, "shortest_distance_across_A": 2.38, "interface_dipole_eV": 0.99}, "standard_errors": {"work_of_separation_J_per_m2": 0.01, "electron_barrier_eV": 0.04, "hole_barrier_eV": 0.04, "interface_dipole_eV": 0.07, "shortest_distance_across_A": 0.01}, "definitions": {"electron_barrier_eV": "The substrate's conduction edge less the Fermi level.", "hole_barrier_eV": "The Fermi level less the substrate's valence edge.", "work_of_separation_J_per_m2": "The energy to part the interface into two relaxed slabs, with the film still strained.", "shortest_distance_across_A": "The shortest distance between an atom of the substrate and one of the film.", "interface_dipole_eV": "How far joining raises the film's levels against the substrate's, from where a common vacuum level puts them.", "standard_errors": "Rough allowances for tied endings, a field in a slab, charge in r²SCAN's bands or a semimetal's gap on the k-mesh. They aren't statistical, and leave out the method's own error."}, "search": ["the learned potential PET-MAD, with D3's dispersion, relaxed 48 placings of 6 pairs of endings, and has a work of separation of 0.66 J/m² for this one", "PbZrO₃ ends, before relaxing and in one cell of its face, in O₄, Zr₄O₄ at 0.5 Å, Pb₄O₄ at 2.4 Å", "Cd ends, before relaxing and in one cell of its face, in Cd, Cd at 0.4 Å, Cd at 2.3 Å, Cd at 2.7 Å"], "other_endings": ["in the same DFT with PbZrO₃ ending in Zr₄O₄, O₄ at 0.5 Å, Pb₄O₄ at 2.3 Å, which ranks 0.02 J/m² behind: electron barrier 0.88 eV, hole barrier 2.65 eV, dipole +1.13 eV and work of separation 0.67 J/m², with a bare ionisation energy of 5.77 eV for PbZrO₃ and Cd–O nearest across (its joined cell's furthest atom, of Cd, moved 0.92 Å)", "in the same DFT with Cd ending in Cd, Cd at 2.0 Å, Cd at 2.3 Å, which ranks 0.03 J/m² behind: electron barrier 0.72 eV, hole barrier 2.81 eV, dipole +1.00 eV and work of separation 0.70 J/m², with a bare work function of 4.00 eV for Cd and Cd–O nearest across (its joined cell's furthest atom, of Cd, moved 2.34 Å; less sure, for a rearranged joined cell, a rearranged bare slab and a slab that may have changed form)", "another pair of endings ties with the first, in this ranking or in the potential's alone, so its values could have come first"], "bonding": "shortest distance across 2.38 Å (Cd–O, the film's atom first); contacts within 1.17 times their covalent radii and 0.7 Å of both atoms' shortest: Cd–O 1.4 per nm² at 2.38 Å, Cd–Zr 11.5 per nm² at 3.28–3.65 Å", "structure": {"cell_A": [[5.88, 0.0, 0.0], [0.0, 11.804, 0.0], [0.0, 0.0, 50.4]], "symbols": "Pb Pb Pb Pb O O O O O O O O Zr Zr Zr Zr O O O O Pb Pb Pb Pb O O O O O O O O Zr Zr Zr Zr O O O O Pb Pb Pb Pb O O O O O O O O Zr Zr Zr Zr O O O O Pb Pb Pb Pb O O O O O O O O Zr Zr Zr Zr O O O O Pb Pb Pb Pb O O O O O O O O Zr Zr Zr Zr O O O O Pb Pb Pb Pb O O O O O O O O Zr Zr Zr Zr O O O O Cd Cd Cd Cd Cd Cd Cd Cd Cd Cd Cd Cd Cd Cd Cd Cd Cd Cd Cd Cd Cd Cd Cd Cd Cd Cd Cd Cd Cd Cd Cd Cd Cd Cd Cd Cd Cd Cd Cd Cd", "substrate_atoms": 120, "positions_from_the_learned_potential_A": [[0.82, 1.59, 7.31], [4.79, 10.03, 7.65], [3.76, 4.32, 7.31], [1.85, 7.67, 7.65], [1.24, 9.85, 7.61], [4.61, 2.26, 7.78], [4.18, 7.85, 7.61], [1.67, 3.64, 7.78], [0.28, 0.32, 9.2], [3.23, 5.58, 9.21], [0.26, 6.09, 9.44], [3.19, 11.62, 9.44], [4.49, 7.27, 9.58], [1.43, 4.41, 9.71], [4.36, 1.49, 9.71], [1.54, 10.44, 9.58], [5.47, 9.19, 9.72], [0.03, 3.01, 10.22], [2.97, 2.89, 10.22], [2.53, 8.52, 9.72], [1.24, 1.54, 11.7], [4.63, 10.25, 11.71], [4.18, 4.36, 11.7], [1.69, 7.46, 11.71], [1.18, 10.56, 11.64], [4.71, 1.02, 11.72], [4.12, 7.15, 11.64], [1.77, 4.88, 11.72], [0.18, 2.82, 13.48], [5.7, 8.99, 13.48], [2.76, 8.72, 13.48], [3.12, 3.09, 13.48], [1.42, 4.43, 13.75], [4.46, 7.37, 13.75], [1.52, 10.34, 13.75], [4.36, 1.47, 13.75], [0.0, 5.9, 13.93], [2.94, 0.0, 13.93], [0.0, 0.0, 14.14], [2.94, 5.9, 14.14], [1.19, 1.45, 15.79], [4.69, 10.35, 15.79], [4.13, 4.45, 15.79], [1.75, 7.35, 15.79], [1.32, 9.95, 15.79], [4.56, 1.86, 15.79], [4.26, 7.76, 15.79], [1.62, 4.04, 15.79], [0.0, 0.0, 17.45], [2.94, 5.9, 17.45], [0.0, 5.9, 17.66], [2.94, 0.0, 17.66], [4.46, 7.37, 17.84], [1.42, 4.43, 17.84], [4.36, 1.47, 17.84], [1.52, 10.34, 17.84], [5.7, 8.99, 18.11], [0.18, 2.82, 18.11], [3.12, 3.09, 18.11], [2.76, 8.72, 18.11], [1.23, 1.52, 19.89], [4.65, 10.28, 19.89], [4.17, 4.38, 19.89], [1.71, 7.42, 19.89], [1.18, 10.69, 19.89], [4.7, 1.11, 19.89], [4.12, 7.01, 19.89], [1.76, 4.79, 19.89], [0.18, 2.82, 21.68], [5.7, 8.99, 21.68], [2.76, 8.72, 21.68], [3.12, 3.09, 21.68], [1.42, 4.43, 21.94], [4.46, 7.37, 21.94], [1.52, 10.34, 21.94], [4.36, 1.47, 21.94], [0.0, 5.9, 22.12], [2.94, 0.0, 22.12], [0.0, 0.0, 22.33], [2.94, 5.9, 22.33], [1.19, 1.45, 23.99], [4.69, 10.35, 23.99], [4.13, 4.45, 23.99], [1.75, 7.35, 23.99], [1.32, 9.95, 23.99], [4.56, 1.86, 23.99], [4.26, 7.76, 23.99], [1.62, 4.04, 23.99], [0.0, 0.0, 25.65], [2.94, 5.9, 25.65], [0.01, 5.89, 25.81], [2.95, 0.01, 25.8], [4.46, 7.35, 26.02], [1.43, 4.44, 26.02], [4.37, 1.47, 26.02], [1.52, 10.36, 26.02], [5.77, 8.93, 26.37], [0.17, 2.83, 26.32], [3.1, 3.06, 26.33], [2.83, 8.79, 26.37], [1.33, 1.71, 28.16], [4.49, 10.13, 28.09], [4.23, 4.27, 28.24], [1.55, 7.52, 28.16], [1.31, 10.79, 28.08], [4.6, 1.15, 28.12], [4.24, 7.0, 28.06], [1.67, 4.64, 28.11], [0.08, 2.9, 29.89], [5.83, 8.88, 29.66], [2.86, 8.84, 29.69], [3.03, 2.96, 29.91], [1.45, 4.54, 30.09], [4.4, 7.3, 30.01], [1.46, 10.41, 30.0], [4.42, 1.35, 30.07], [0.01, 5.93, 30.19], [2.96, 11.76, 30.41], [0.0, 11.78, 30.56], [2.96, 5.9, 30.35], [2.98, 6.58, 43.09], [3.0, 9.76, 42.64], [1.5, 7.88, 40.58], [2.98, 5.16, 40.12], [2.97, 9.05, 38.13], [1.5, 6.27, 37.67], [1.5, 10.23, 35.73], [2.96, 7.48, 35.34], [1.51, 5.57, 33.38], [1.51, 8.62, 32.86], [4.45, 0.68, 43.09], [4.47, 3.86, 42.64], [2.97, 1.98, 40.58], [4.45, 11.06, 40.12], [4.44, 3.15, 38.13], [2.97, 0.49, 37.51], [2.98, 4.12, 35.69], [4.45, 1.46, 34.85], [2.97, 11.32, 32.91], [3.0, 3.02, 32.65], [0.04, 6.58, 43.09], [0.06, 9.76, 42.64], [4.44, 7.88, 40.58], [0.04, 5.16, 40.12], [0.03, 9.05, 38.13], [4.44, 6.26, 37.65], [4.45, 10.22, 35.64], [0.04, 7.48, 35.35], [4.46, 5.62, 33.26], [4.45, 8.66, 32.96], [1.51, 0.68, 43.09], [1.53, 3.86, 42.64], [0.03, 1.98, 40.58], [1.51, 11.06, 40.12], [1.5, 3.15, 38.13], [0.03, 0.49, 37.52], [0.04, 4.13, 35.71], [1.51, 1.42, 34.84], [0.02, 11.33, 32.92], [0.05, 3.01, 32.68]], "relaxed_positions_A": [[0.82, 1.59, 7.31], [4.79, 10.03, 7.65], [3.76, 4.32, 7.31], [1.85, 7.67, 7.65], [1.24, 9.85, 7.61], [4.61, 2.26, 7.78], [4.18, 7.85, 7.61], [1.67, 3.64, 7.78], [0.28, 0.32, 9.2], [3.23, 5.58, 9.21], [0.26, 6.09, 9.44], [3.19, 11.62, 9.44], [4.49, 7.27, 9.58], [1.43, 4.41, 9.71], [4.36, 1.49, 9.71], [1.54, 10.44, 9.58], [5.47, 9.19, 9.72], [0.03, 3.01, 10.22], [2.97, 2.89, 10.22], [2.53, 8.52, 9.72], [1.24, 1.54, 11.7], [4.63, 10.25, 11.71], [4.18, 4.36, 11.7], [1.69, 7.46, 11.71], [1.18, 10.56, 11.64], [4.71, 1.02, 11.72], [4.12, 7.15, 11.64], [1.77, 4.88, 11.72], [0.18, 2.82, 13.48], [5.7, 8.99, 13.48], [2.76, 8.72, 13.48], [3.12, 3.09, 13.48], [1.42, 4.43, 13.75], [4.46, 7.37, 13.75], [1.52, 10.34, 13.75], [4.36, 1.47, 13.75], [0.0, 5.9, 13.93], [2.94, 0.0, 13.93], [0.0, 0.0, 14.14], [2.94, 5.9, 14.14], [1.19, 1.45, 15.79], [4.69, 10.35, 15.79], [4.13, 4.45, 15.79], [1.75, 7.35, 15.79], [1.32, 9.95, 15.79], [4.56, 1.86, 15.79], [4.26, 7.76, 15.79], [1.62, 4.04, 15.79], [0.0, 0.0, 17.45], [2.94, 5.9, 17.45], [0.0, 5.9, 17.66], [2.94, 0.0, 17.66], [4.46, 7.37, 17.84], [1.42, 4.43, 17.84], [4.36, 1.47, 17.84], [1.52, 10.34, 17.84], [5.7, 8.99, 18.11], [0.18, 2.82, 18.11], [3.12, 3.09, 18.11], [2.76, 8.72, 18.11], [1.23, 1.52, 19.89], [4.65, 10.28, 19.89], [4.17, 4.38, 19.89], [1.71, 7.42, 19.89], [1.18, 10.69, 19.89], [4.7, 1.11, 19.89], [4.12, 7.01, 19.89], [1.76, 4.79, 19.89], [0.18, 2.82, 21.68], [5.7, 8.99, 21.68], [2.76, 8.72, 21.68], [3.12, 3.09, 21.68], [1.42, 4.43, 21.94], [4.46, 7.37, 21.94], [1.52, 10.34, 21.94], [4.36, 1.47, 21.94], [0.0, 5.9, 22.12], [2.94, 0.0, 22.12], [0.0, 0.0, 22.33], [2.94, 5.9, 22.33], [1.19, 1.45, 23.99], [4.69, 10.35, 23.99], [4.13, 4.45, 23.99], [1.75, 7.35, 23.99], [1.32, 9.95, 23.99], [4.56, 1.86, 23.99], [4.26, 7.76, 23.99], [1.62, 4.04, 23.99], [0.0, 0.0, 25.65], [2.94, 5.9, 25.65], [0.01, 5.9, 25.8], [2.95, 0.0, 25.79], [4.46, 7.35, 26.02], [1.43, 4.44, 26.02], [4.37, 1.47, 26.03], [1.52, 10.36, 26.02], [5.76, 8.94, 26.36], [0.16, 2.83, 26.33], [3.09, 3.05, 26.32], [2.83, 8.79, 26.36], [1.34, 1.7, 28.14], [4.5, 10.13, 28.09], [4.24, 4.3, 28.25], [1.57, 7.5, 28.17], [1.31, 10.8, 28.09], [4.59, 1.1, 28.12], [4.23, 7.01, 28.06], [1.67, 4.67, 28.09], [0.07, 2.9, 29.85], [5.83, 8.88, 29.68], [2.86, 8.83, 29.7], [3.02, 2.94, 29.87], [1.45, 4.53, 30.07], [4.4, 7.31, 30.02], [1.46, 10.4, 30.01], [4.42, 1.36, 30.07], [0.0, 5.92, 30.18], [2.95, 11.76, 30.48], [0.0, 11.77, 30.59], [2.96, 5.89, 30.33], [2.99, 6.64, 43.12], [3.01, 9.82, 42.68], [1.51, 7.94, 40.62], [2.99, 5.22, 40.16], [2.98, 9.11, 38.16], [1.51, 6.3, 37.68], [1.51, 10.22, 35.7], [2.98, 7.47, 35.35], [1.51, 5.54, 33.42], [1.52, 8.58, 32.86], [4.46, 0.74, 43.12], [4.48, 3.92, 42.68], [2.98, 2.04, 40.62], [4.46, 11.12, 40.16], [4.45, 3.21, 38.16], [2.98, 0.52, 37.5], [2.98, 4.14, 35.7], [4.45, 1.47, 34.93], [2.97, 11.36, 32.92], [3.0, 3.01, 32.66], [0.05, 6.64, 43.12], [0.07, 9.82, 42.68], [4.45, 7.94, 40.62], [0.05, 5.22, 40.16], [0.04, 9.11, 38.16], [4.45, 6.27, 37.65], [4.45, 10.23, 35.67], [0.05, 7.48, 35.36], [4.46, 5.65, 33.28], [4.46, 8.7, 32.99], [1.52, 0.74, 43.12], [1.54, 3.92, 42.68], [0.04, 2.04, 40.62], [1.52, 11.12, 40.16], [1.51, 3.21, 38.16], [0.04, 0.51, 37.51], [0.04, 4.15, 35.72], [1.51, 1.43, 34.87], [0.03, 11.37, 32.94], [0.03, 2.99, 32.69]], "largest_force_eV_per_A": 0.077}, "run_times": ["structure search with the learned potential PET-MAD and D3 (160 atoms): 445 s on 16 vCPUs (Intel Xeon).", "r²SCAN+rVV10 potentials and edges of a bulk crystal in our DFT code (40 atoms): 16 s on 16 vCPUs (Intel Xeon).", "HSE06 band edges of a bulk crystal in our DFT code (40 atoms): 50 s on 60 vCPUs (AMD EPYC).", "r²SCAN+rVV10 relaxation of a slab in our DFT code, 7 runs (40 to 160 atoms): 48 to 1,894 s each on 16 vCPUs (AMD EPYC, Intel Xeon).", "r²SCAN+rVV10 single point of a slab in our DFT code, 3 runs (160 atoms): 568 to 757 s each on 60 vCPUs (Intel Xeon).", "r²SCAN+rVV10 single point of a slab in our DFT code, 4 runs (40 to 120 atoms): 59 to 171 s each on 16 vCPUs (AMD EPYC)."]}